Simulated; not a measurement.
{"formula": "Ra(HF2)2", "space_group": "Fddd", "property": "Bader charges", "method": {"name": "r²SCAN, with Bader's analysis of the density", "program": "our DFT code", "known_error": "In our tests on over 100 crystals, our DFT code's and VASP's mean charges of an element differed by 0.01 e in the median, and by about 0.3 e at most, in perchlorates, where our DFT code's match a calculation with all the electrons."}, "notes": ["A Bader charge is not an oxidation state: in a salt it's usually smaller, and in an alloy it also counts how the atoms share the space.", "Our own script averages the atoms' charges, and gives any maximum of the density on a bond between two like atoms of a non-metal or metalloid to those atoms.", "The values leave out spin–orbit coupling.", "The remaining notes are on the crystal's structure and ground state.", "Nearly all the compounds of Ra from which the hull is built are copies of like elements' compounds, so a missing competing phase is likelier than usual.", "The gap of a halide in r²SCAN is typically 25 to 35% too narrow, by our tests.", "With spin–orbit coupling a gap in r²SCAN is usually too narrow, so it needn't be nearer the real one than the gap without."], "values": {"mean_charges_e": {"Ra": 1.8, "H": 0.74, "F": -0.82}, "mean_basin_volumes_Å3": {"Ra": 28.8, "H": 0.9, "F": 18.4}}, "structure": {"origin_choice": 2, "cell": {"a": 5.887, "b": 11.709, "c": 13.018}, "sites": [["Ra", "8a", 0.125, 0.125, 0.125], ["H", "16g", 0.125, 0.125, 0.4951], ["F", "32h", 0.0217, 0.312, 0.0032]], "relaxed_in": "r²SCAN", "starting_structure": "a guess, made by putting other elements into another crystal's structure, with its cell estimated from like compounds, by learned potentials and a fit to DFT's volumes"}, "ground_state": {"method": "r²SCAN", "program": "our DFT code", "energy_above_hull_meV_per_atom": 0, "magnetic_order": "none"}, "notes_on_the_results": {"notes": ["The basins leave out 7% of the cell, where the density is under 0.001 electrons per bohr³."]}, "run_times": {"this_property": ["Our DFT code, r²SCAN single point with Bader charges (14 atoms, 240 k-points): 45 s on 4 vCPUs (Intel Xeon)."]}}